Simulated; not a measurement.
{"series": "Paramagnetic pairs with Cl on a site of C in 4H-SiC, at the charge +1", "what_changes": "its partner (a small v is a vacancy)", "about": "These values are gathered from the members' own records, and the series may have further members that aren't given here. A pair of members is compared in the methods that have both. The methods disagree on it if two put it in opposite orders, each by more than any stated margin, and it's otherwise too close to tell if one is within that margin. Signs are counted likewise. A percentage is null where the mean size is within the margin. Agreement between methods doesn't show that they're right.", "quantities": [{"quantity": "the principal hyperfine coupling of ¹³C, for the shell and along the axis where it's largest in HSE06, in MHz", "methods_and_checks": ["These are calculated by DFT in VASP, in HSE06, a dielectric-dependent PBE0, r²SCAN and PBEsol, all at HSE06's static structure, with no spin–orbit coupling. Even in the hybrids, a small isotropic part can be off by tens of per cent or more for that reason, as each record's tests on radicals show. Each cell has one k-point. For the same spin density a coupling goes as 1/S. Against measured couplings, HSE06's median error in size was 7% for nuclei other than transition-metal guests' own, which passed our check, and 39% for those, which missed it: d³ and d⁵ ions were too small, and the d⁷ and d⁸ ions of Co, Ni and Cu too large."], "members": [{"member": "Al_Si, S = 1/2", "note": "on the hexagonal site of C and the hexagonal site of Si", "HSE06": 30.8, "DD-PBE0": 30.0, "r²SCAN": 33.9, "PBEsol": 27.5}, {"member": "As_Si, S = 1/2", "note": "on the hexagonal site of C and the hexagonal site of Si", "HSE06": 30.9, "DD-PBE0": 30.1, "r²SCAN": 33.9, "PBEsol": 27.5}, {"member": "B_C, S = 1/2", "note": "on the hexagonal site of C and the quasi-cubic site of C. In PBEsol this coupling differs between the one k-point and a mesh by 18% of the larger.", "HSE06": 35.1, "DD-PBE0": 34.8, "r²SCAN": 38.7, "PBEsol": 33.6}, {"member": "B_Si, S = 1/2", "note": "on the hexagonal site of C and the quasi-cubic site of Si. In PBEsol this coupling differs between the one k-point and a mesh by 23% of the larger.", "HSE06": 32.8, "DD-PBE0": 32.7, "r²SCAN": 36.1, "PBEsol": 32.1}, {"member": "F_i, S = 1/2", "note": "on the hexagonal site of C. In PBEsol this coupling differs between the one k-point and a mesh by 18% of the larger.", "HSE06": 32.1, "DD-PBE0": 32.7, "r²SCAN": 31.6, "PBEsol": 33.3}, {"member": "Ga_Si, S = 1/2", "note": "on the hexagonal site of C and the hexagonal site of Si", "HSE06": 30.7, "DD-PBE0": 29.8, "r²SCAN": 33.9, "PBEsol": 26.5}, {"member": "H_i, S = 1/2", "note": "on the quasi-cubic site of C", "HSE06": 46.2, "DD-PBE0": 47.6, "r²SCAN": 46.4, "PBEsol": 50.3}, {"member": "N_C, S = 1/2", "note": "on the hexagonal site of C and the hexagonal site of C. In PBEsol this coupling differs between the one k-point and a mesh by 19% of the larger.", "HSE06": 33.8, "DD-PBE0": 33.5, "r²SCAN": 36.9, "PBEsol": 32.4}, {"member": "P_Si, S = 1/2", "note": "on the hexagonal site of C and the hexagonal site of Si", "HSE06": 30.3, "DD-PBE0": 29.5, "r²SCAN": 33.4, "PBEsol": 27.0}, {"member": "Sc_Si, S = 1/2", "note": "on the quasi-cubic site of C and the quasi-cubic site of Si", "HSE06": 38.5, "DD-PBE0": 39.0, "r²SCAN": 38.8, "PBEsol": 40.1}, {"member": "Ti_Si, S = 1", "note": "on the quasi-cubic site of C and the quasi-cubic site of Si; another state is close; the PAW file's error in its metal's a is large", "HSE06": 19.3, "DD-PBE0": 19.6, "r²SCAN": 19.5, "PBEsol": 20.0}, {"member": "V_Si, S = 3/2", "note": "on the quasi-cubic site of C and the quasi-cubic site of Si; another state is close", "HSE06": 12.9, "DD-PBE0": 13.0, "r²SCAN": 12.9, "PBEsol": 13.1}, {"member": "v_Si, S = 1", "note": "on the hexagonal site of Si and the quasi-cubic site of C; another state is close", "HSE06": 109.0, "DD-PBE0": 101.0, "r²SCAN": 127.0, "PBEsol": 86.8}], "agreement": {"margin": 1.0, "all methods": {"on_each_member's_sign": {"agree": 13, "disagree": 0}, "on_each_pair's_order": {"agree": 63, "disagree": 5, "too_close_to_tell": 10}}, "DD-PBE0 against HSE06": {"on_each_member's_sign": {"agree": 13, "disagree": 0}, "on_each_pair's_order": {"agree": 69, "disagree": 0, "too_close_to_tell": 9}, "mean_difference": -0.7, "mean_absolute_difference_as_percent_of_the_mean_size": 3.1, "mean_absolute_difference_in_changes_between_members_as_percent_of_their_mean_size": 9.7}, "r²SCAN against HSE06": {"on_each_member's_sign": {"agree": 13, "disagree": 0}, "on_each_pair's_order": {"agree": 65, "disagree": 4, "too_close_to_tell": 9}, "mean_difference": 3.12, "mean_absolute_difference_as_percent_of_the_mean_size": 8.6, "mean_absolute_difference_in_changes_between_members_as_percent_of_their_mean_size": 20.4}, "PBEsol against HSE06": {"on_each_member's_sign": {"agree": 13, "disagree": 0}, "on_each_pair's_order": {"agree": 68, "disagree": 0, "too_close_to_tell": 10}, "mean_difference": -2.48, "mean_absolute_difference_as_percent_of_the_mean_size": 9.9, "mean_absolute_difference_in_changes_between_members_as_percent_of_their_mean_size": 29.4}}}, {"quantity": "the principal hyperfine coupling of ²⁹Si, for the shell and along the axis where it's largest in HSE06, in MHz", "methods_and_checks": ["These are calculated by DFT in VASP, in HSE06, a dielectric-dependent PBE0, r²SCAN and PBEsol, all at HSE06's static structure, with no spin–orbit coupling. Even in the hybrids, a small isotropic part can be off by tens of per cent or more for that reason, as each record's tests on radicals show. Each cell has one k-point. For the same spin density a coupling goes as 1/S. Against measured couplings, HSE06's median error in size was 7% for nuclei other than transition-metal guests' own, which passed our check, and 39% for those, which missed it: d³ and d⁵ ions were too small, and the d⁷ and d⁸ ions of Co, Ni and Cu too large."], "members": [{"member": "Al_Si, S = 1/2", "note": "on the hexagonal site of C and the hexagonal site of Si", "HSE06": -202.0, "DD-PBE0": -186.0, "r²SCAN": -217.0, "PBEsol": -154.0}, {"member": "As_Si, S = 1/2", "note": "on the hexagonal site of C and the hexagonal site of Si", "HSE06": -185.0, "DD-PBE0": -171.0, "r²SCAN": -200.0, "PBEsol": -142.0}, {"member": "B_C, S = 1/2", "note": "on the hexagonal site of C and the quasi-cubic site of C", "HSE06": -261.0, "DD-PBE0": -249.0, "r²SCAN": -277.0, "PBEsol": -227.0}, {"member": "B_Si, S = 1/2", "note": "on the hexagonal site of C and the quasi-cubic site of Si", "HSE06": -195.0, "DD-PBE0": -181.0, "r²SCAN": -212.0, "PBEsol": -151.0}, {"member": "F_i, S = 1/2", "note": "on the hexagonal site of C", "HSE06": -194.0, "DD-PBE0": -177.0, "r²SCAN": -213.0, "PBEsol": -145.0}, {"member": "Ga_Si, S = 1/2", "note": "on the hexagonal site of C and the hexagonal site of Si", "HSE06": -206.0, "DD-PBE0": -190.0, "r²SCAN": -221.0, "PBEsol": -158.0}, {"member": "H_i, S = 1/2", "note": "on the quasi-cubic site of C", "HSE06": -234.0, "DD-PBE0": -218.0, "r²SCAN": -259.0, "PBEsol": -184.0}, {"member": "N_C, S = 1/2", "note": "on the hexagonal site of C and the hexagonal site of C", "HSE06": -181.0, "DD-PBE0": -168.0, "r²SCAN": -196.0}, {"member": "P_Si, S = 1/2", "note": "on the hexagonal site of C and the hexagonal site of Si", "HSE06": -186.0, "DD-PBE0": -172.0, "r²SCAN": -202.0, "PBEsol": -144.0}, {"member": "Sc_Si, S = 1/2", "note": "on the quasi-cubic site of C and the quasi-cubic site of Si", "HSE06": -238.0, "DD-PBE0": -220.0, "r²SCAN": -264.0, "PBEsol": -184.0}, {"member": "Ti_Si, S = 1", "note": "on the quasi-cubic site of C and the quasi-cubic site of Si; another state is close; the PAW file's error in its metal's a is large", "HSE06": -118.0, "DD-PBE0": -109.0, "r²SCAN": -131.0, "PBEsol": -91.2}, {"member": "V_Si, S = 3/2", "note": "on the quasi-cubic site of C and the quasi-cubic site of Si; another state is close", "HSE06": -76.7, "DD-PBE0": -71.1, "r²SCAN": -85.9, "PBEsol": -59.6}, {"member": "v_Si, S = 1", "note": "on the hexagonal site of Si and the quasi-cubic site of C; another state is close", "HSE06": 14.0, "DD-PBE0": 12.6, "r²SCAN": 13.5, "PBEsol": 10.1}]}]}